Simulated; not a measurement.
{"material": "P6/mmm La₁₀Si₈O₃(10-10) on R-3m BaTiF₆(01-12)", "family": "metals on semiconductors and insulators", "design": {"substrate": "BaTiF6", "film": "La10Si8O3", "fit": 1}, "method": "One abrupt interface between two stoichiometric slabs in vacuum, at 0 K, with the film strained to the substrate. Indices are on the axes of each space group's standard setting. Each crystal was relaxed beforehand in r²SCAN+rVV10 in VASP. The learned potential PET-MAD ranked its faces and endings, and with D3 chose the arrangement, and but for magnetic metals and some other magnets set the film's thinning and inner displacements and each slab's far face, which DFT holds as they are. r²SCAN+rVV10 in our DFT code (PAW, 480 eV, dipole correction) relaxed up to 6 Å on each side of the interface, and the same atoms of each slab alone, for up to three pairs of endings. The values are those of the pair with the highest work of separation less the cost of its two cuts, which is the potential's less what the bare slabs gain in DFT. Band edges are those of the unstrained bulk crystals in HSE06, plus any spin–orbit shift from r²SCAN in VASP, lined up by the atoms' potentials in each slab's middle, and followed to the interface along any field there.", "check_against_measurements": {"summary": "The barriers were compared with published measurements on 249 pairs, whatever face was measured and with a pair's two barriers related by its measured gap, and were 0.45 eV off for electrons and 0.53 for holes (root mean square), with the largest misses on wide gaps. Their differences between two substrates under one metal beat predicting none, though for electrons only narrowly without the gaps of over 5 eV, but those between two metals on one substrate didn't: they were 0.44 eV off against 0.38, though 70% of those measured at 0.2 eV or more had the right sign. The works were compared with those of 62 pairs, mostly from liquid drops on ceramics or glass and then raised by 28% (the median by which the solid metals' calculated surface energies exceed their liquids' measured surface tensions), and were 0.76 J/m² too high on average, most of all on nitrides, SiC and diamond, and their differences were worse than predicting none (1.04 against 0.54 J/m²). The dipole is unchecked. Where two metals' barriers were calculated to differ by 0.65 eV or more, the measured difference was typically a third of that, so a ranking of metals is the calculation's, and may not hold in real contacts. The 25 electron barriers that were calculated at 0.6 eV or less, with 1.5 eV or more for holes, were 0.5 eV too low on average. About a fifth of the library was added after this comparison: most of its magnets, ordered alloys and semimetals, every crystal of over 24 atoms, and those with Pr, Nd or a noble gas. Eleven electron barriers with those metals, seven of them Cr's, were then 0.77 eV off, or 0.43 without Cr on BN, which was 2.2 eV too low. Three more were stopped unfinished.", "properties": {"electron barrier": {"bar": "missed, with an error in a change of substrate of 0.63 eV, against a bar of 0.40 and 1.31 for predicting no change", "least_change_taken_as_resolved": "0.65 eV"}, "hole barrier": {"bar": "missed, with an error in a change of substrate of 0.80 eV, against a bar of 0.40 and 1.71 for predicting no change", "least_change_taken_as_resolved": "0.8 eV"}}, "failed": {"a barrier's change between two metals on one substrate": "an error of 0.44 eV, against a bar of 0.40 and 0.38 for predicting no change", "work of separation": "an error in a change of 1.04 J/m², against a bar of 0.45 and 0.54 for predicting no change"}}, "known_limit": "Against measurements of liquid metals on crystals with a gap, this method's works of separation did worse than predicting no change. They are those of ideal, clean faces, and can be many times the measured ones, above all on diamond, SiC and nitrides.", "warnings": ["Nothing tests how far the two crystals would react in time, or whether this interface could be grown. Other faces, endings or oxygen contents can give very different values."], "caution": "Some of these results are doubtful; see the notes after them.", "substrate": {"formula": "BaTiF6", "space_group": "R-3m", "lattice_lengths_A": [7.346, 7.346, 7.177], "face": "(01-12)", "cells_in_the_ending": 1, "outer_planes_before_relaxing": "F, F₂ at 1.1 Å, BaTi at 1.7 Å, F₂ at 2.3 Å", "on_the_relaxed_bare_face": "each element's outermost atom lies at a depth of 0.0 Å for F, 1.6 Å for Ti and 1.9 Å for Ba", "hse06_gap_eV": 6.64, "r2scan_rvv10_gap_without_spin_orbit_coupling_eV": 4.98, "spin_orbit_coupling_included": true, "bare_ionisation_energy_eV": 10.26, "bare_electron_affinity_eV": 3.63}, "film": {"formula": "La10Si8O3", "space_group": "P6/mmm", "lattice_lengths_A": [10.943, 10.943, 4.663], "face": "(10-10)", "cells_in_the_ending": 1, "outer_planes_before_relaxing": "LaO, La at 0.8 Å, Si at 1.6 Å, La₂Si₂ at 2.7 Å (the cut goes through a plane of La₂O₂, and leaves it partly filled, with LaO)", "on_the_relaxed_bare_face": "each element's outermost atom lies at a depth of 0.0 Å for La, 0.3 Å for O and 1.7 Å for Si", "note": "The lattice lengths are the unstrained crystal's, and the bare levels the strained film's.", "bare_work_function_eV": 2.34}, "fit": "2 cells of La₁₀Si₈O₃(10-10) on 3 of BaTiF₆(01-12), with [0001] along [01-1-1], in 107.3 Å² and 228 atoms; the film is strained by +4.4% and +0.7% in the plane and −1.8% along its normal", "values": {"electron_barrier_eV": 0.42, "hole_barrier_eV": 6.22, "work_of_separation_J_per_m2": 0.95, "shortest_distance_across_A": 2.37, "interface_dipole_eV": -1.7}, "standard_errors": {"work_of_separation_J_per_m2": 0.01, "electron_barrier_eV": 0.21, "hole_barrier_eV": 0.21, "interface_dipole_eV": 0.33, "shortest_distance_across_A": 0.02}, "definitions": {"electron_barrier_eV": "The substrate's conduction edge less the Fermi level.", "hole_barrier_eV": "The Fermi level less the substrate's valence edge.", "work_of_separation_J_per_m2": "The energy to part the interface into two relaxed slabs, with the film still strained.", "shortest_distance_across_A": "The shortest distance between an atom of the substrate and one of the film.", "interface_dipole_eV": "How far joining raises the film's levels against the substrate's, from where a common vacuum level puts them.", "standard_errors": "Rough allowances for tied endings, a field in a slab, charge in r²SCAN's bands or a semimetal's gap on the k-mesh. They aren't statistical, and leave out the method's own error."}, "search": ["the learned potential PET-MAD, with D3's dispersion, relaxed 30 placings of 3 pairs of endings, and has a work of separation of 1.21 J/m² for this one", "BaTiF₆ ends, before relaxing and in one cell of its face, in F, F₂ at 1.1 Å, BaTi at 1.7 Å, F₂ at 2.3 Å", "La₁₀Si₈O₃ ends, before relaxing and in one cell of its face, in LaO, La at 0.8 Å, Si at 1.6 Å, La₂Si₂ at 2.7 Å (the cut goes through a plane of La₂O₂, and leaves it partly filled, with LaO)"], "other_endings": ["in the same DFT with La₁₀Si₈O₃ ending in La₂Si₂, Si at 1.2 Å, La at 2.0 Å, La₂O₂ at 2.7 Å, which ranks 0.03 J/m² behind: electron barrier 0.52 eV, hole barrier 6.12 eV, dipole −1.17 eV and work of separation 0.93 J/m², with a bare work function of 2.97 eV for La₁₀Si₈O₃ and La–F nearest across (its joined cell's furthest atom, of F, moved 1.38 Å; less sure, for charge in r²SCAN's own bands and a rearranged joined cell)", "in the same DFT with La₁₀Si₈O₃ ending in La₂Si₂O, La₂Si₂ at 2.0 Å, which ranks 0.32 J/m² behind: electron barrier 0.54 eV, hole barrier 6.10 eV, dipole −1.01 eV and work of separation 0.65 J/m², with a bare work function of 3.16 eV for La₁₀Si₈O₃ and La–F nearest across (its joined cell's furthest atom, of F, moved 1.46 Å; less sure, for charge in r²SCAN's own bands and a rearranged joined cell)", "another pair of endings ties with the first, in this ranking or in the potential's alone, so its values could have come first"], "bonding": "shortest distance across 2.37 Å (La–F, the film's atom first); contacts within 1.17 times their covalent radii and 0.7 Å of both atoms' shortest: La–F 11.2 per nm² at 2.37–2.72 Å", "structure": {"cell_A": [[4.869, 0.0, 0.0], [0.0, 22.037, 0.0], [0.0, 0.0, 51.84]], "symbols": "F F F Ba Ti F F F F F F Ba Ti F F F F F F Ba Ti F F F F F F Ba Ti F F F F F F Ba Ti F F F F F F Ba Ti F F F F F F Ba Ti F F F F F F Ba Ti F F F F F F Ba Ti F F F F F F Ba Ti F F F F F F Ba Ti F F F F F F Ba Ti F F F F F F Ba Ti F F F F F F Ba Ti F F F F F F Ba Ti F F F F F F Ba Ti F F F F F F Ba Ti F F F F F F Ba Ti F F F La O La Si Si Si La La La La Si Si O La La Si Si Si La La La O O La Si Si Si La La La La Si Si O La La Si Si Si La La O La O La Si Si Si La La La La Si Si O La La Si Si Si La La La O O La Si Si Si La La La La Si Si O La La Si Si Si La La O", "substrate_atoms": 144, "positions_from_the_learned_potential_A": [[3.1, 0.0, 6.62], [0.16, 1.45, 7.72], [0.16, 5.89, 7.72], [1.55, 3.67, 8.53], [3.95, 0.0, 8.18], [2.72, 6.06, 8.93], [2.72, 1.28, 8.93], [3.92, 3.67, 9.74], [4.71, 0.0, 9.96], [0.95, 4.95, 10.88], [0.95, 2.39, 10.88], [2.2, 0.0, 11.36], [4.61, 3.67, 11.51], [3.41, 2.39, 12.08], [3.4, 4.96, 12.08], [4.54, 0.0, 12.89], [0.49, 3.67, 13.2], [1.63, 1.29, 13.99], [1.63, 6.05, 13.99], [2.85, 3.67, 14.61], [0.42, 0.0, 14.61], [4.08, 6.05, 15.23], [4.08, 1.29, 15.23], [0.35, 3.67, 16.02], [1.16, 0.0, 16.33], [2.3, 4.97, 17.12], [2.3, 2.38, 17.12], [3.53, 0.0, 17.74], [1.09, 3.67, 17.74], [4.75, 2.38, 18.35], [4.75, 4.97, 18.35], [1.02, 0.0, 19.14], [1.84, 3.67, 19.45], [3.02, 1.31, 20.3], [2.96, 6.08, 20.41], [4.25, 3.69, 20.76], [1.8, 0.01, 20.8], [0.53, 6.17, 21.62], [0.62, 1.32, 21.49], [1.91, 3.89, 22.36], [2.51, 0.01, 22.62], [3.5, 5.38, 24.1], [3.95, 2.69, 23.34], [4.86, 0.07, 23.73], [2.5, 3.65, 24.11], [1.62, 2.04, 24.49], [1.09, 4.73, 24.82], [3.35, 3.5, 25.79], [3.1, 7.35, 6.62], [0.16, 8.8, 7.72], [0.16, 13.24, 7.72], [1.55, 11.02, 8.53], [3.95, 7.35, 8.18], [2.72, 13.41, 8.93], [2.72, 8.63, 8.93], [3.92, 11.02, 9.74], [4.71, 7.35, 9.96], [0.95, 12.3, 10.88], [0.95, 9.74, 10.88], [2.2, 7.35, 11.36], [4.61, 11.02, 11.51], [3.41, 9.73, 12.08], [3.4, 12.3, 12.08], [4.54, 7.35, 12.89], [0.49, 11.02, 13.2], [1.63, 8.64, 13.99], [1.63, 13.4, 13.99], [2.85, 11.02, 14.61], [0.42, 7.35, 14.61], [4.08, 13.4, 15.23], [4.08, 8.64, 15.23], [0.35, 11.02, 16.02], [1.16, 7.35, 16.33], [2.3, 12.31, 17.12], [2.3, 9.73, 17.12], [3.53, 7.35, 17.74], [1.09, 11.02, 17.74], [4.75, 9.73, 18.35], [4.75, 12.31, 18.35], [1.02, 7.35, 19.14], [1.84, 11.02, 19.45], [2.93, 8.68, 20.26], [2.92, 13.46, 20.48], [4.14, 11.03, 20.69], [1.73, 7.38, 20.82], [0.51, 13.2, 21.53], [0.46, 8.73, 21.31], [0.94, 10.37, 23.25], [2.41, 7.65, 22.61], [3.22, 11.73, 23.8], [2.98, 9.2, 24.97], [4.77, 7.82, 23.67], [1.86, 10.86, 24.83], [0.66, 9.52, 25.73], [0.94, 12.48, 25.02], [2.46, 11.2, 26.71], [3.1, 14.7, 6.62], [0.16, 16.15, 7.72], [0.16, 20.58, 7.72], [1.55, 18.36, 8.53], [3.95, 14.69, 8.18], [2.72, 20.76, 8.93], [2.72, 15.97, 8.93], [3.92, 18.36, 9.74], [4.71, 14.7, 9.96], [0.95, 19.65, 10.88], [0.95, 17.08, 10.88], [2.2, 14.69, 11.36], [4.61, 18.36, 11.51], [3.41, 17.08, 12.08], [3.4, 19.65, 12.08], [4.54, 14.69, 12.89], [0.49, 18.36, 13.2], [1.63, 15.99, 13.99], [1.63, 20.74, 13.99], [2.85, 18.36, 14.61], [0.42, 14.69, 14.61], [4.08, 20.74, 15.23], [4.08, 15.99, 15.23], [0.35, 18.36, 16.02], [1.16, 14.69, 16.33], [2.3, 19.66, 17.12], [2.3, 17.07, 17.12], [3.53, 14.69, 17.74], [1.09, 18.36, 17.74], [4.75, 17.07, 18.35], [4.75, 19.66, 18.35], [1.02, 14.69, 19.14], [1.84, 18.36, 19.45], [2.73, 16.07, 20.55], [3.02, 20.76, 20.29], [4.23, 18.38, 20.77], [1.58, 14.69, 20.91], [0.62, 20.76, 21.49], [0.24, 15.81, 21.6], [1.99, 18.27, 22.48], [2.14, 14.63, 22.8], [4.0, 19.57, 23.3], [3.55, 16.85, 24.48], [4.43, 14.26, 23.86], [2.63, 18.59, 24.22], [1.13, 17.59, 24.85], [1.72, 20.22, 24.96], [3.83, 19.17, 25.82], [4.69, 0.42, 45.22], [2.28, 0.97, 45.04], [2.27, 3.21, 44.44], [4.69, 20.09, 43.59], [4.7, 2.26, 42.74], [4.7, 4.67, 42.88], [2.27, 7.09, 42.64], [2.26, 22.02, 42.59], [2.27, 3.5, 40.71], [4.7, 8.97, 40.59], [4.7, 1.05, 40.66], [4.7, 5.83, 40.77], [2.26, 8.78, 40.69], [2.26, 0.06, 38.74], [2.27, 6.93, 38.74], [4.7, 4.68, 38.66], [4.7, 2.31, 38.66], [4.7, 9.0, 37.57], [2.26, 3.49, 36.78], [4.7, 6.25, 36.05], [4.7, 0.74, 36.05], [2.26, 6.25, 36.04], [2.26, 0.74, 36.05], [2.26, 9.0, 35.31], [4.7, 3.49, 34.52], [4.7, 7.82, 33.43], [4.7, 21.21, 33.43], [2.26, 1.43, 33.36], [2.26, 5.56, 33.36], [2.28, 8.99, 31.34], [4.69, 3.46, 31.59], [4.71, 6.56, 31.42], [4.7, 0.33, 31.35], [2.27, 3.24, 31.57], [2.25, 5.52, 29.47], [2.26, 1.58, 29.53], [4.68, 21.27, 29.21], [4.73, 7.72, 29.33], [4.76, 3.52, 28.71], [2.23, 19.8, 27.59], [4.51, 5.47, 26.61], [2.37, 6.39, 27.08], [4.69, 11.44, 45.22], [2.28, 11.99, 45.04], [2.27, 14.23, 44.44], [4.69, 9.07, 43.59], [4.7, 13.28, 42.74], [4.7, 15.68, 42.88], [2.27, 18.11, 42.64], [2.26, 11.0, 42.59], [2.27, 14.52, 40.71], [4.7, 19.99, 40.59], [4.7, 12.06, 40.66], [4.7, 16.85, 40.77], [2.26, 19.79, 40.69], [2.26, 11.07, 38.74], [2.27, 17.95, 38.74], [4.7, 15.7, 38.66], [4.7, 13.33, 38.66], [4.7, 20.02, 37.57], [2.26, 14.51, 36.78], [4.7, 17.27, 36.05], [4.7, 11.76, 36.05], [2.26, 17.27, 36.04], [2.26, 11.76, 36.05], [2.26, 20.02, 35.31], [4.7, 14.51, 34.52], [4.7, 18.84, 33.43], [4.7, 10.19, 33.43], [2.26, 12.44, 33.36], [2.26, 16.58, 33.36], [2.25, 20.04, 31.39], [4.7, 14.45, 31.41], [4.69, 17.63, 31.41], [4.71, 11.35, 31.3], [2.26, 14.72, 31.65], [2.25, 16.51, 29.53], [2.32, 12.35, 28.91], [4.74, 10.1, 29.27], [4.66, 18.89, 29.39], [4.66, 14.45, 28.35], [2.29, 8.68, 27.48], [4.69, 17.03, 26.77], [2.2, 17.48, 27.39]], "relaxed_positions_A": [[3.1, 0.0, 6.62], [0.16, 1.45, 7.72], [0.16, 5.89, 7.72], [1.55, 3.67, 8.53], [3.95, 0.0, 8.18], [2.72, 6.06, 8.93], [2.72, 1.28, 8.93], [3.92, 3.67, 9.74], [4.71, 0.0, 9.96], [0.95, 4.95, 10.88], [0.95, 2.39, 10.88], [2.2, 0.0, 11.36], [4.61, 3.67, 11.51], [3.41, 2.39, 12.08], [3.4, 4.96, 12.08], [4.54, 0.0, 12.89], [0.49, 3.67, 13.2], [1.63, 1.29, 13.99], [1.63, 6.05, 13.99], [2.85, 3.67, 14.61], [0.42, 0.0, 14.61], [4.08, 6.05, 15.23], [4.08, 1.29, 15.23], [0.35, 3.67, 16.02], [1.16, 0.0, 16.33], [2.3, 4.97, 17.12], [2.3, 2.38, 17.12], [3.53, 0.0, 17.74], [1.09, 3.67, 17.74], [4.75, 2.38, 18.35], [4.75, 4.97, 18.35], [1.02, 0.0, 19.14], [1.84, 3.67, 19.45], [3.04, 1.31, 20.28], [3.0, 6.06, 20.35], [4.26, 3.69, 20.82], [1.81, 0.01, 20.82], [0.54, 6.13, 21.61], [0.63, 1.35, 21.5], [1.94, 3.92, 22.37], [2.53, -0.01, 22.65], [3.48, 5.43, 24.19], [3.97, 2.73, 23.39], [4.87, 0.1, 23.75], [2.49, 3.69, 24.14], [1.62, 2.05, 24.48], [1.05, 4.79, 24.79], [3.26, 3.54, 25.85], [3.1, 7.35, 6.62], [0.16, 8.8, 7.72], [0.16, 13.24, 7.72], [1.55, 11.02, 8.53], [3.95, 7.35, 8.18], [2.72, 13.41, 8.93], [2.72, 8.63, 8.93], [3.92, 11.02, 9.74], [4.71, 7.35, 9.96], [0.95, 12.3, 10.88], [0.95, 9.74, 10.88], [2.2, 7.35, 11.36], [4.61, 11.02, 11.51], [3.41, 9.73, 12.08], [3.4, 12.3, 12.08], [4.54, 7.35, 12.89], [0.49, 11.02, 13.2], [1.63, 8.64, 13.99], [1.63, 13.4, 13.99], [2.85, 11.02, 14.61], [0.42, 7.35, 14.61], [4.08, 13.4, 15.23], [4.08, 8.64, 15.23], [0.35, 11.02, 16.02], [1.16, 7.35, 16.33], [2.3, 12.31, 17.12], [2.3, 9.73, 17.12], [3.53, 7.35, 17.74], [1.09, 11.02, 17.74], [4.75, 9.73, 18.35], [4.75, 12.31, 18.35], [1.02, 7.35, 19.14], [1.84, 11.02, 19.45], [2.96, 8.68, 20.21], [2.97, 13.45, 20.45], [4.14, 11.02, 20.73], [1.76, 7.37, 20.82], [0.54, 13.18, 21.54], [0.48, 8.72, 21.31], [0.98, 10.35, 23.23], [2.47, 7.65, 22.62], [3.25, 11.72, 23.75], [2.98, 9.17, 24.95], [4.82, 7.77, 23.66], [1.89, 10.85, 24.8], [0.68, 9.54, 25.7], [0.97, 12.46, 25.0], [2.49, 11.18, 26.68], [3.1, 14.7, 6.62], [0.16, 16.15, 7.72], [0.16, 20.58, 7.72], [1.55, 18.36, 8.53], [3.95, 14.69, 8.18], [2.72, 20.76, 8.93], [2.72, 15.97, 8.93], [3.92, 18.36, 9.74], [4.71, 14.7, 9.96], [0.95, 19.65, 10.88], [0.95, 17.08, 10.88], [2.2, 14.69, 11.36], [4.61, 18.36, 11.51], [3.41, 17.08, 12.08], [3.4, 19.65, 12.08], [4.54, 14.69, 12.89], [0.49, 18.36, 13.2], [1.63, 15.99, 13.99], [1.63, 20.74, 13.99], [2.85, 18.36, 14.61], [0.42, 14.69, 14.61], [4.08, 20.74, 15.23], [4.08, 15.99, 15.23], [0.35, 18.36, 16.02], [1.16, 14.69, 16.33], [2.3, 19.66, 17.12], [2.3, 17.07, 17.12], [3.53, 14.69, 17.74], [1.09, 18.36, 17.74], [4.75, 17.07, 18.35], [4.75, 19.66, 18.35], [1.02, 14.69, 19.14], [1.84, 18.36, 19.45], [2.79, 16.07, 20.48], [3.03, 20.74, 20.26], [4.24, 18.39, 20.81], [1.63, 14.69, 20.92], [0.62, 20.75, 21.5], [0.27, 15.84, 21.62], [1.97, 18.27, 22.45], [2.18, 14.64, 22.83], [3.97, 19.52, 23.31], [3.5, 16.83, 24.49], [4.48, 14.26, 23.78], [2.58, 18.55, 24.19], [1.09, 17.49, 24.8], [1.65, 20.11, 24.97], [3.77, 19.11, 25.81], [4.68, 0.46, 45.22], [2.27, 1.01, 45.04], [2.26, 3.25, 44.44], [4.68, 20.12, 43.59], [4.69, 2.3, 42.74], [4.69, 4.7, 42.89], [2.26, 7.13, 42.65], [2.25, 22.06, 42.6], [2.26, 3.54, 40.72], [4.69, 9.01, 40.59], [4.69, 1.08, 40.67], [4.69, 5.87, 40.78], [2.25, 8.81, 40.7], [2.25, 0.1, 38.74], [2.26, 6.97, 38.74], [4.69, 4.72, 38.67], [4.69, 2.35, 38.67], [4.69, 9.04, 37.58], [2.25, 3.53, 36.78], [4.69, 6.29, 36.05], [4.69, 0.78, 36.05], [2.25, 6.29, 36.04], [2.25, 0.78, 36.05], [2.25, 9.04, 35.32], [4.69, 3.53, 34.53], [4.69, 7.86, 33.43], [4.69, 21.25, 33.44], [2.25, 1.46, 33.36], [2.25, 5.6, 33.37], [2.27, 9.03, 31.32], [4.69, 3.51, 31.56], [4.69, 6.63, 31.43], [4.68, 0.39, 31.37], [2.26, 3.42, 31.63], [2.24, 5.53, 29.49], [2.25, 1.55, 29.5], [4.66, 21.3, 29.23], [4.71, 7.77, 29.34], [4.74, 3.47, 28.7], [2.23, 19.8, 27.61], [4.55, 5.44, 26.63], [2.29, 6.33, 27.18], [4.68, 11.48, 45.22], [2.27, 12.03, 45.04], [2.26, 14.26, 44.44], [4.68, 9.11, 43.59], [4.69, 13.31, 42.74], [4.69, 15.72, 42.89], [2.26, 18.15, 42.65], [2.25, 11.04, 42.6], [2.26, 14.56, 40.72], [4.69, 20.03, 40.59], [4.69, 12.1, 40.67], [4.69, 16.89, 40.78], [2.25, 19.83, 40.7], [2.25, 11.11, 38.74], [2.26, 17.99, 38.74], [4.69, 15.74, 38.67], [4.69, 13.37, 38.67], [4.69, 20.06, 37.58], [2.25, 14.55, 36.78], [4.69, 17.31, 36.05], [4.69, 11.79, 36.05], [2.25, 17.31, 36.04], [2.25, 11.8, 36.05], [2.25, 20.06, 35.32], [4.69, 14.55, 34.53], [4.69, 18.88, 33.43], [4.69, 10.23, 33.44], [2.25, 12.48, 33.36], [2.25, 16.62, 33.37], [2.24, 20.06, 31.39], [4.69, 14.5, 31.4], [4.69, 17.66, 31.43], [4.7, 11.38, 31.32], [2.25, 14.67, 31.79], [2.24, 16.56, 29.53], [2.29, 12.35, 28.85], [4.72, 10.15, 29.26], [4.65, 18.9, 29.4], [4.67, 14.48, 28.42], [2.27, 8.66, 27.46], [4.69, 17.03, 26.76], [2.17, 17.47, 27.37]], "largest_force_eV_per_A": 0.048}, "notes_on_the_results": {"warnings": ["The Fermi level has reached r²SCAN's own conduction band, whose carriers hold it back, so the barriers are less sure. The edges are read just behind the relaxed atoms.", "The joined cell has rearranged, moving an atom of F in BaTiF₆ by 1.8 Å, and another search could end elsewhere.", "The crystals have begun to react or mix, and the values include that. These atoms have lost at least half of their shortest bonds to their own crystal, and are bonded to the other: 1 La of La₁₀Si₈O₃ (from O to F)."]}, "run_times": ["structure search with the learned potential PET-MAD and D3 (228 atoms): 470 s on 16 vCPUs (AMD EPYC).", "r²SCAN+rVV10 potentials and edges of a bulk crystal in our DFT code (8 atoms): 5 s on 16 vCPUs (AMD EPYC).", "HSE06 band edges of a bulk crystal in our DFT code (8 atoms): 7 s on 16 vCPUs (AMD EPYC).", "r²SCAN+rVV10 relaxation of a slab in our DFT code, 6 runs (84 to 228 atoms): 220 to 3,000 s each on 16 vCPUs (AMD EPYC, Intel Xeon).", "r²SCAN+rVV10 single point of a slab in our DFT code, 3 runs (228 atoms): 587 to 1,151 s each on 60 vCPUs (Intel Xeon).", "r²SCAN+rVV10 single point of a slab in our DFT code, 3 runs (84 to 144 atoms): 135 to 248 s each on 16 vCPUs (AMD EPYC).", "r²SCAN+rVV10 relaxation of a slab in our DFT code (84 atoms): 818 s on 16 vCPUs (AMD EPYC).", "r²SCAN+rVV10 single point of a slab in our DFT code (84 atoms): 473 s on 16 vCPUs (AMD EPYC)."]}